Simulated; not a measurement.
{"formula": "Rb3OsH7", "space_group": "P4_2/mnm", "property": "Bader charges", "method": {"name": "r²SCAN, with Bader's analysis of the density", "program": "our DFT code", "known_error": "In our tests on over 100 crystals, our DFT code's and VASP's mean charges of an element differed by 0.01 e in the median, and by about 0.3 e at most, in perchlorates, where our DFT code's match a calculation with all the electrons."}, "notes": ["Sites are numbered by element in the order of the structure's list, and are given only where an element's atoms differ by 0.05 e or more.", "A Bader charge is not an oxidation state: in a salt it's usually smaller, and in an alloy it also counts how the atoms share the space.", "Our own script averages the atoms' charges, and gives any maximum of the density on a bond between two like atoms of a non-metal or metalloid to those atoms.", "The values leave out spin–orbit coupling.", "The remaining notes are on the crystal's structure and ground state.", "The gap in r²SCAN is typically 20 to 30% too narrow, by our tests.", "With spin–orbit coupling a gap in r²SCAN is usually too narrow, so it needn't be nearer the real one than the gap without."], "structure": {"cell": {"a": 11.241, "c": 6.007}, "sites": [["Rb", "4f", 0.1212, 0.1212, 0], ["Rb", "8i", 0.2008, 0.4678, 0], ["Os", "4g", 0.199, 0.801, 0], ["H", "4g", 0.3044, 0.6956, 0], ["H", "8i", 0.0863, 0.6954, 0], ["H", "8j", 0.266, 0.266, 0.239], ["H", "8j", 0.3853, 0.3853, 0.3281]], "relaxed_in": "r²SCAN", "starting_structure": "a guess, made by putting other elements into another crystal's structure, and relaxing or resizing it with learned potentials"}, "values": {"mean_charges_e": {"Rb": 0.81, "Os": 0.47, "H": -0.41}, "charges_of_unlike_sites_e": {"H1": -0.37, "H2": -0.48, "H3": -0.37, "H4": -0.4}, "mean_basin_volumes_Å3": {"Rb": 29.8, "Os": 19.3, "H": 10.5}}, "ground_state": {"method": "r²SCAN", "program": "our DFT code", "energy_above_hull_meV_per_atom": 0, "magnetic_order": "none"}, "notes_on_the_results": {"notes": ["The basins leave out 4% of the cell, where the density is under 0.001 electrons per bohr³.", "The remaining notes are on the crystal's structure and ground state.", "An estimate puts this formula's other structure higher. It rests on a stored DFT result in our DFT code's r²SCAN+rVV10, shifted by a fit to the scale of our DFT code's r²SCAN. Only the shift depends on a structure that a learned potential relaxed."]}, "run_times": {"this_property": ["Our DFT code, r²SCAN single point with Bader charges (44 atoms, 54 k-points): 14 s on 16 vCPUs (Intel Xeon)."]}}